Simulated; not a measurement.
{"material": "Fm-3m CoSi₂(111) on I4₁/a CaMoO₄(112)", "family": "metals on semiconductors and insulators", "design": {"substrate": "CaMoO4", "film": "CoSi2", "fit": 1}, "method": "One abrupt interface between two stoichiometric slabs in vacuum, at 0 K, with the film strained to the substrate. Indices are on the axes of each space group's standard setting. Each crystal was relaxed beforehand in r²SCAN+rVV10 in VASP. The learned potential PET-MAD ranked its faces and endings, and with D3 chose the arrangement, and but for magnetic metals and some other magnets set the film's thinning and inner displacements and each slab's far face, which DFT holds as they are. r²SCAN+rVV10 in our DFT code (PAW, 480 eV, dipole correction) relaxed up to 6 Å on each side of the interface, and the same atoms of each slab alone, for up to three pairs of endings. The values are those of the pair with the highest work of separation less the cost of its two cuts, which is the potential's less what the bare slabs gain in DFT. Band edges are those of the unstrained bulk crystals in HSE06, plus any spin–orbit shift from r²SCAN in VASP, lined up by the atoms' potentials in each slab's middle, and followed to the interface along any field there.", "check_against_measurements": {"summary": "The barriers were compared with published measurements on 249 pairs, whatever face was measured and with a pair's two barriers related by its measured gap, and were 0.45 eV off for electrons and 0.53 for holes (root mean square), with the largest misses on wide gaps. Their differences between two substrates under one metal beat predicting none, though for electrons only narrowly without the gaps of over 5 eV, but those between two metals on one substrate didn't: they were 0.44 eV off against 0.38, though 70% of those measured at 0.2 eV or more had the right sign. The works were compared with those of 62 pairs, mostly from liquid drops on ceramics or glass and then raised by 28% (the median by which the solid metals' calculated surface energies exceed their liquids' measured surface tensions), and were 0.76 J/m² too high on average, most of all on nitrides, SiC and diamond, and their differences were worse than predicting none (1.04 against 0.54 J/m²). The dipole is unchecked. Where two metals' barriers were calculated to differ by 0.65 eV or more, the measured difference was typically a third of that, so a ranking of metals is the calculation's, and may not hold in real contacts. The 25 electron barriers that were calculated at 0.6 eV or less, with 1.5 eV or more for holes, were 0.5 eV too low on average. About a fifth of the library was added after this comparison: most of its magnets, ordered alloys and semimetals, every crystal of over 24 atoms, and those with Pr, Nd or a noble gas. Eleven electron barriers with those metals, seven of them Cr's, were then 0.77 eV off, or 0.43 without Cr on BN, which was 2.2 eV too low. Three more were stopped unfinished.", "properties": {"electron barrier": {"bar": "missed, with an error in a change of substrate of 0.63 eV, against a bar of 0.40 and 1.31 for predicting no change", "least_change_taken_as_resolved": "0.65 eV"}, "hole barrier": {"bar": "missed, with an error in a change of substrate of 0.80 eV, against a bar of 0.40 and 1.71 for predicting no change", "least_change_taken_as_resolved": "0.8 eV"}}, "failed": {"a barrier's change between two metals on one substrate": "an error of 0.44 eV, against a bar of 0.40 and 0.38 for predicting no change", "work of separation": "an error in a change of 1.04 J/m², against a bar of 0.45 and 0.54 for predicting no change"}}, "known_limit": "Against measurements of liquid metals on crystals with a gap, this method's works of separation did worse than predicting no change. They are those of ideal, clean faces, and can be many times the measured ones, above all on diamond, SiC and nitrides. Our DFT code often warns that a k-mesh, which is shifted off Γ, lacks the crystal's symmetry. For 107 bulk crystals with that warning, the HSE06 gaps were within 0.1 eV of VASP's. Its effect on the slabs is untested.", "warnings": ["Nothing tests how far the two crystals would react in time, or whether this interface could be grown. Other faces, endings or oxygen contents can give very different values."], "substrate": {"formula": "CaMoO4", "space_group": "I4_1/a", "lattice_lengths_A": [5.209, 5.209, 11.305], "face": "(112)", "cells_in_the_ending": 1, "outer_planes_before_relaxing": "O, O₂ at 1.0 Å, Ca₂Mo₂O at 1.7 Å, O at 2.0 Å", "on_the_relaxed_bare_face": "each element's outermost atom lies at a depth of 0.0 Å for O, 1.7 Å for Mo and 1.8 Å for Ca", "hse06_gap_eV": 4.82, "r2scan_rvv10_gap_without_spin_orbit_coupling_eV": 3.75, "spin_orbit_coupling_included": true, "bare_ionisation_energy_eV": 8.45, "bare_electron_affinity_eV": 3.63}, "film": {"formula": "CoSi2", "space_group": "Fm-3m", "lattice_lengths_A": [5.308, 5.308, 5.308], "face": "(111)", "cells_in_the_ending": 1, "outer_planes_before_relaxing": "Si, Co at 0.8 Å, Si at 1.5 Å", "on_the_relaxed_bare_face": "each element's outermost atom lies at a depth of 0.0 Å for Si and 0.6 Å for Co", "note": "The lattice lengths are the unstrained crystal's, and the bare levels the strained film's.", "bare_work_function_eV": 5.2}, "fit": "4 cells of CoSi₂(111) on 1 of CaMoO₄(112), with [1-21] along [11-1], in 49.7 Å² and 120 atoms; the film is strained by +3.8% and −1.9% in the plane and −0.2% along its normal", "values": {"electron_barrier_eV": 0.54, "hole_barrier_eV": 4.28, "work_of_separation_J_per_m2": 1.0, "shortest_distance_across_A": 1.7, "interface_dipole_eV": 1.03}, "standard_errors": {}, "definitions": {"electron_barrier_eV": "The substrate's conduction edge less the Fermi level.", "hole_barrier_eV": "The Fermi level less the substrate's valence edge.", "work_of_separation_J_per_m2": "The energy to part the interface into two relaxed slabs, with the film still strained.", "shortest_distance_across_A": "The shortest distance between an atom of the substrate and one of the film.", "interface_dipole_eV": "How far joining raises the film's levels against the substrate's, from where a common vacuum level puts them."}, "search": ["the learned potential PET-MAD, with D3's dispersion, relaxed 32 placings, and has a work of separation of 1.03 J/m² for this one", "CaMoO₄ ends, before relaxing and in one cell of its face, in O, O₂ at 1.0 Å, Ca₂Mo₂O at 1.7 Å, O at 2.0 Å", "CoSi₂ ends, before relaxing and in one cell of its face, in Si, Co at 0.8 Å, Si at 1.5 Å"], "other_endings": [], "bonding": "shortest distance across 1.70 Å (Si–O, the film's atom first); contacts within 1.17 times their covalent radii and 0.7 Å of both atoms' shortest: Si–O 8.0 per nm² at 1.70–1.78 Å, Co–O 2.0 per nm² at 1.94 Å, Co–Mo 2.0 per nm² at 2.98 Å, Co–Ca 4.0 per nm² at 3.20–3.24 Å", "structure": {"cell_A": [[6.747, 0.0, 0.0], [0.0, 7.367, 0.0], [0.0, 0.0, 43.2]], "symbols": "O O O O Ca Ca Mo Mo O O O O O O O O Ca Ca Mo Mo O O O O O O O O Ca Ca Mo Mo O O O O O O O O Ca Ca Mo Mo O O O O O O O O Ca Ca Mo Mo O O O O O O O O Ca Ca Mo Mo O O O O Si Co Si Si Co Si Si Co Si Si Co Si Si Co Si Si Co Si Si Co Si Si Co Si Si Co Si Si Co Si Si Co Si Si Co Si Si Co Si Si Co Si Si Co Si Si Co Si", "substrate_atoms": 72, "positions_from_the_learned_potential_A": [[0.28, 5.67, 6.56], [3.98, 5.95, 7.44], [1.81, 0.42, 7.65], [4.41, 1.51, 7.85], [6.72, 1.69, 8.42], [3.58, 3.76, 8.38], [0.09, 5.46, 8.23], [3.43, 0.05, 8.23], [5.88, 3.93, 8.4], [1.69, 5.05, 8.93], [6.15, 6.93, 9.03], [2.09, 2.25, 9.61], [3.43, 7.1, 10.0], [6.05, 2.2, 10.58], [3.88, 4.05, 10.67], [6.46, 5.12, 11.1], [2.08, 5.55, 11.32], [5.43, 7.33, 11.34], [2.09, 1.85, 11.34], [5.47, 3.67, 11.38], [1.09, 0.39, 11.57], [3.68, 1.53, 12.05], [1.45, 3.29, 12.16], [4.1, 5.85, 12.7], [5.43, 3.36, 13.12], [1.35, 5.91, 13.65], [5.85, 0.33, 13.76], [1.7, 1.46, 14.2], [4.09, 1.84, 14.45], [0.71, 3.68, 14.45], [4.09, 5.53, 14.45], [0.71, -0.0, 14.45], [3.1, 4.07, 14.71], [5.69, 5.2, 15.14], [3.45, 6.98, 15.25], [6.11, 2.17, 15.79], [0.7, 7.04, 16.2], [3.36, 2.23, 16.74], [1.12, 4.01, 16.85], [3.71, 5.14, 17.28], [6.1, 5.53, 17.54], [2.72, -0.0, 17.54], [6.1, 1.84, 17.54], [2.72, 3.68, 17.54], [5.11, 0.38, 17.79], [0.96, 1.51, 18.23], [5.47, 3.3, 18.34], [1.38, 5.85, 18.87], [2.71, 3.36, 19.29], [5.44, 5.95, 19.95], [3.17, 0.35, 19.93], [5.7, 1.47, 20.45], [1.36, 1.87, 20.55], [4.7, 3.69, 20.5], [1.41, 5.58, 20.62], [4.73, 0.02, 20.7], [0.46, 4.07, 21.03], [3.05, 5.31, 21.24], [0.81, 7.06, 21.39], [3.33, 2.18, 21.97], [4.66, 7.21, 22.53], [0.68, 2.18, 22.92], [5.15, 4.11, 22.77], [1.15, 5.26, 23.3], [3.41, 5.33, 23.67], [0.23, 0.07, 23.7], [3.62, 1.59, 23.6], [0.09, 3.81, 23.31], [2.57, 0.15, 24.44], [5.27, 1.49, 24.61], [2.77, 3.08, 24.57], [6.42, 4.0, 25.11], [4.94, 7.01, 36.64], [0.41, 7.01, 36.02], [6.0, 1.48, 35.27], [0.44, 7.01, 33.73], [6.02, 1.48, 32.97], [4.84, 7.01, 32.21], [6.0, 1.49, 30.67], [4.84, 6.98, 29.96], [0.27, 7.01, 29.13], [4.75, 7.03, 27.7], [0.2, 7.0, 26.83], [5.69, 1.45, 26.29], [4.94, 3.33, 36.64], [0.41, 3.32, 36.02], [6.0, 5.17, 35.27], [0.44, 3.32, 33.73], [6.02, 5.16, 32.97], [4.84, 3.32, 32.21], [6.03, 5.16, 30.68], [4.84, 3.36, 29.92], [0.28, 3.32, 29.12], [4.76, 3.38, 27.65], [0.23, 3.3, 26.82], [5.77, 5.23, 26.22], [1.57, 1.48, 36.64], [3.78, 1.48, 36.02], [2.63, 3.32, 35.27], [3.81, 1.48, 33.73], [2.65, 3.32, 32.97], [1.47, 1.48, 32.21], [2.61, 3.34, 30.68], [1.45, 1.48, 29.89], [3.7, 1.48, 29.35], [1.33, 1.48, 27.59], [3.57, 1.5, 27.18], [2.56, 3.3, 26.25], [1.57, 5.17, 36.64], [3.78, 5.16, 36.02], [2.63, 7.01, 35.27], [3.81, 5.17, 33.73], [2.65, 7.01, 32.97], [1.47, 5.17, 32.21], [2.61, 6.99, 30.68], [1.45, 5.16, 29.88], [3.64, 5.18, 29.14], [1.4, 5.18, 27.58], [3.62, 5.23, 26.84], [2.46, 7.1, 26.19]], "relaxed_positions_A": [[0.28, 5.67, 6.56], [3.98, 5.95, 7.44], [1.81, 0.42, 7.65], [4.41, 1.51, 7.85], [6.72, 1.69, 8.42], [3.58, 3.76, 8.38], [0.09, 5.46, 8.23], [3.43, 0.05, 8.23], [5.88, 3.93, 8.4], [1.69, 5.05, 8.93], [6.15, 6.93, 9.03], [2.09, 2.25, 9.61], [3.43, 7.1, 10.0], [6.05, 2.2, 10.58], [3.88, 4.05, 10.67], [6.46, 5.12, 11.1], [2.08, 5.55, 11.32], [5.43, 7.33, 11.34], [2.09, 1.85, 11.34], [5.47, 3.67, 11.38], [1.09, 0.39, 11.57], [3.68, 1.53, 12.05], [1.45, 3.29, 12.16], [4.1, 5.85, 12.7], [5.43, 3.36, 13.12], [1.35, 5.91, 13.65], [5.85, 0.33, 13.76], [1.7, 1.46, 14.2], [4.09, 1.84, 14.45], [0.71, 3.68, 14.45], [4.09, 5.53, 14.45], [0.71, 0.0, 14.45], [3.1, 4.07, 14.71], [5.69, 5.2, 15.14], [3.45, 6.98, 15.25], [6.11, 2.17, 15.79], [0.7, 7.04, 16.2], [3.36, 2.23, 16.74], [1.12, 4.01, 16.85], [3.71, 5.14, 17.28], [6.1, 5.53, 17.54], [2.72, 0.0, 17.54], [6.1, 1.84, 17.54], [2.72, 3.68, 17.54], [5.11, 0.38, 17.79], [0.96, 1.51, 18.23], [5.47, 3.3, 18.34], [1.38, 5.85, 18.87], [2.71, 3.36, 19.29], [5.38, 5.94, 19.89], [3.16, 0.42, 19.93], [5.68, 1.46, 20.39], [1.4, 1.86, 20.6], [4.72, 3.66, 20.6], [1.38, 5.55, 20.62], [4.71, 0.02, 20.68], [0.44, 4.03, 20.87], [3.06, 5.32, 21.16], [0.74, 7.07, 21.3], [3.31, 2.37, 22.24], [4.62, 7.21, 22.49], [0.55, 2.09, 22.74], [5.29, 4.21, 22.78], [1.14, 5.27, 23.03], [3.37, 5.26, 23.55], [0.13, -0.01, 23.56], [3.51, 1.62, 23.86], [0.19, 3.75, 23.31], [2.46, 0.02, 24.29], [5.35, 1.5, 24.48], [2.27, 3.23, 24.39], [6.46, 4.09, 25.07], [4.88, 7.07, 36.54], [0.34, 7.06, 35.92], [5.94, 1.54, 35.17], [0.37, 7.07, 33.63], [5.95, 1.54, 32.87], [4.78, 7.06, 32.11], [5.86, 1.55, 30.55], [4.7, 7.06, 29.84], [0.16, 7.07, 29.08], [4.64, 7.09, 27.56], [0.14, 7.04, 26.79], [5.65, 1.48, 26.17], [4.88, 3.38, 36.54], [0.34, 3.38, 35.92], [5.94, 5.22, 35.17], [0.37, 3.38, 33.63], [5.95, 5.22, 32.87], [4.78, 3.38, 32.11], [5.87, 5.22, 30.55], [4.69, 3.39, 29.81], [0.17, 3.36, 29.08], [4.66, 3.4, 27.52], [0.16, 3.34, 26.8], [5.69, 5.29, 26.13], [1.5, 1.54, 36.54], [3.72, 1.54, 35.92], [2.56, 3.38, 35.17], [3.74, 1.54, 33.63], [2.58, 3.38, 32.87], [1.41, 1.54, 32.11], [2.49, 3.39, 30.55], [1.32, 1.54, 29.84], [3.53, 1.54, 29.11], [1.3, 1.52, 27.51], [3.49, 1.56, 26.84], [2.44, 3.36, 26.08], [1.5, 5.22, 36.54], [3.72, 5.22, 35.92], [2.56, 7.07, 35.17], [3.74, 5.22, 33.63], [2.58, 7.06, 32.87], [1.41, 5.22, 32.11], [2.49, 7.05, 30.55], [1.32, 5.21, 29.8], [3.52, 5.23, 29.06], [1.34, 5.23, 27.5], [3.53, 5.25, 26.74], [2.35, 7.1, 26.05]], "largest_force_eV_per_A": 0.159}, "run_times": ["structure search with the learned potential PET-MAD and D3 (120 atoms): 320 s on 16 vCPUs (AMD EPYC).", "r²SCAN+rVV10 potentials and edges of a bulk crystal in our DFT code (12 atoms): 6 s on 16 vCPUs (AMD EPYC).", "HSE06 band edges of a bulk crystal in our DFT code (12 atoms): 10 s on 16 vCPUs (AMD EPYC).", "r²SCAN+rVV10 relaxation of a slab in our DFT code, 3 runs (48 to 120 atoms): 67 to 1,776 s each on 16 vCPUs (Intel Xeon).", "r²SCAN+rVV10 single point of a slab in our DFT code, 3 runs (48 to 120 atoms): 56 to 363 s each on 16 vCPUs (AMD EPYC, Intel Xeon)."]}